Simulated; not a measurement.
{"material": "amorphous Si₉₄Al₆ oxide", "family": "silicate, aluminate and oxynitride glasses", "design": {"Al": 6, "Mg": 0, "Sr": 0, "La": 0, "Y": 0, "Sc": 0, "Ta": 0, "Ti": 0, "nitrogen": 0}, "nominal_atomic_percent": {"Si": 31.65, "Al": 2.02, "O": 66.33}, "method": "One small cell of this glass, which a learned potential quenched from the melt. r²SCAN in the DFT code relaxed the atoms without spin, in a cell whose volume the potential had set, and HSE06 was run on the result. A gap lies between a cell's highest filled and lowest empty levels at Γ, so tail and defect states count. The formation energy is from the elements' crystals and O₂ and N₂ molecules, with no correction. The quench is many orders of magnitude faster than any real melt's, and the glass has no hydrogen or pores, so a deposited film may be denser or lighter. This composition may crystallise or unmix when it is really melted.", "check_against_measurements": "None of these values has been checked against measurements.", "atoms_in_the_cell": {"Al": 2, "O": 53, "Si": 25}, "shows_crystalline_order": false, "formation_energy_ev_per_atom": -2.933, "r2scan_gap_ev": 5.251, "hse06_gap_ev": 6.373, "relaxation": {"converged": true, "steps": 8, "energy_change_ev": -0.076, "largest_force_left_ev_per_angstrom": 0.023}, "structure_from_the_learned_potential": {"cubic_cell_side_angstrom": 10.66, "positions_angstrom": {"Al": [[5.718, 7.625, 7.7], [7.309, 4.898, 8.3]], "O": [[2.541, 2.618, 3.41], [2.854, 3.172, 0.888], [8.469, 2.623, 3.186], [5.478, 8.912, 8.827], [6.813, 0.267, 6.349], [1.807, 8.097, 6.871], [9.234, 4.719, 4.461], [8.673, 10.14, 8.136], [4.92, 1.433, 7.425], [1.111, 5.782, 8.035], [0.072, 4.471, 10.006], [9.365, 1.341, 6.548], [8.903, 1.809, 0.721], [8.195, 4.059, 9.944], [4.564, 0.418, 4.839], [4.421, 10.166, 0.179], [6.835, 8.108, 6.54], [6.516, 10.313, 1.725], [4.546, 2.526, 9.697], [0.842, 2.056, 5.278], [2.382, 3.774, 9.031], [0.201, 1.623, 2.678], [4.153, 9.715, 6.844], [4.709, 3.886, 2.648], [10.232, 7.942, 8.228], [8.276, 6.991, 4.783], [4.135, 9.617, 2.677], [9.518, 4.467, 1.722], [8.347, 5.354, 7.003], [9.011, 6.411, 0.123], [6.248, 6.279, 8.888], [8.793, 0.078, 2.814], [7.151, 4.906, 2.717], [6.657, 7.563, 0.467], [1.213, 0.692, 7.495], [6.207, 3.674, 7.92], [0.274, 10.125, 9.554], [10.494, 6.526, 5.974], [6.977, 1.723, 9.385], [3.254, 8.605, 4.789], [8.8, 8.884, 10.269], [5.451, 5.312, 0.596], [8.432, 8.311, 2.075], [8.877, 9.503, 5.631], [2.054, 0.114, 3.912], [6.926, 9.111, 4.01], [4.142, 7.461, 10.311], [4.468, 1.394, 1.985], [6.584, 3.001, 1.018], [2.163, 1.287, 9.873], [0.244, 3.212, 7.62], [4.251, 7.132, 6.918], [2.75, 9.511, 9.057]], "Si": [[9.431, 4.875, 0.165], [2.989, 2.668, 10.022], [3.628, 2.743, 2.241], [4.17, 9.039, 9.735], [9.28, 1.516, 2.322], [0.932, 4.307, 8.623], [3.343, 8.335, 6.387], [7.663, 2.524, 10.6], [8.407, 0.025, 6.656], [7.707, 8.407, 5.254], [8.601, 4.228, 3.072], [5.561, 6.659, 10.402], [5.168, 0.251, 6.356], [1.651, 0.061, 8.96], [5.976, 4.309, 1.761], [9.06, 5.852, 5.626], [9.686, 9.262, 9.002], [0.256, 1.817, 6.761], [8.238, 7.769, 0.584], [3.499, 10.046, 4.09], [0.596, 7.111, 7.273], [1.364, 1.588, 3.825], [7.648, 9.625, 2.659], [4.92, 10.557, 1.638], [5.654, 2.325, 8.557]]}}, "structure_relaxed_by_dft": {"cubic_cell_side_angstrom": 10.66, "positions_angstrom": {"Al": [[5.706, 7.666, 7.674], [7.271, 4.904, 8.268]], "O": [[2.52, 2.667, 3.416], [2.829, 3.18, 0.89], [8.446, 2.624, 3.195], [5.525, 8.931, 8.849], [6.831, 0.255, 6.345], [1.823, 8.081, 6.87], [9.211, 4.704, 4.474], [8.694, 10.157, 8.139], [4.914, 1.383, 7.46], [1.119, 5.788, 8.064], [0.054, 4.457, 10.005], [9.372, 1.342, 6.538], [8.892, 1.802, 0.73], [8.182, 4.051, 9.952], [4.553, 0.4, 4.862], [4.426, 10.185, 0.181], [6.874, 8.112, 6.549], [6.501, 10.341, 1.753], [4.534, 2.52, 9.711], [0.837, 2.063, 5.276], [2.375, 3.76, 9.024], [0.195, 1.638, 2.686], [4.243, 9.631, 6.831], [4.687, 3.915, 2.639], [10.217, 7.937, 8.172], [8.315, 7.003, 4.78], [4.125, 9.614, 2.68], [9.511, 4.443, 1.732], [8.34, 5.367, 6.998], [8.989, 6.394, 0.144], [6.232, 6.293, 8.863], [8.794, 0.084, 2.83], [7.139, 4.922, 2.711], [6.647, 7.579, 0.453], [1.22, 0.709, 7.507], [6.184, 3.657, 7.918], [0.309, 10.077, 9.547], [10.526, 6.475, 5.97], [6.961, 1.717, 9.411], [3.223, 8.614, 4.788], [8.815, 8.861, 10.245], [5.465, 5.305, 0.564], [8.418, 8.336, 2.056], [8.905, 9.507, 5.638], [2.063, 0.149, 3.897], [6.945, 9.116, 4.025], [4.14, 7.477, 10.303], [4.437, 1.412, 1.99], [6.581, 3.006, 1.044], [2.157, 1.276, 9.892], [0.236, 3.221, 7.613], [4.255, 7.097, 6.906], [2.796, 9.539, 9.023]], "Si": [[9.419, 4.858, 0.177], [2.971, 2.662, 10.033], [3.608, 2.773, 2.246], [4.198, 9.056, 9.728], [9.274, 1.528, 2.338], [0.923, 4.304, 8.626], [3.358, 8.302, 6.367], [7.655, 2.524, 10.617], [8.422, 0.026, 6.65], [7.738, 8.417, 5.263], [8.576, 4.23, 3.078], [5.555, 6.671, 10.379], [5.183, 0.22, 6.363], [1.665, 0.059, 8.958], [5.962, 4.326, 1.757], [9.072, 5.854, 5.625], [9.706, 9.245, 8.981], [0.259, 1.819, 6.761], [8.236, 7.768, 0.569], [3.486, 10.047, 4.09], [0.61, 7.096, 7.261], [1.368, 1.61, 3.823], [7.639, 9.634, 2.664], [4.901, 10.568, 1.65], [5.645, 2.306, 8.566]]}}, "run_times": ["a learned potential's quench at 7 K/ps in LAMMPS, 4 melts to a run, 4 runs (401 atoms): 5,141 to 5,272 s each on 4 vCPUs (AMD EPYC).", "a learned potential's quench of 6 small cells in LAMMPS (80 atoms): 263 s on 4 vCPUs (AMD EPYC).", "r²SCAN relaxation, 6 runs (80 atoms): 21 to 58 s each on 16 vCPUs (AMD EPYC, Intel Xeon).", "r²SCAN single point, 6 runs (80 atoms): 6 to 12 s each on 16 vCPUs (AMD EPYC).", "HSE06 single point, 6 runs (80 atoms): 15 to 22 s each on 16 vCPUs (AMD EPYC)."]}